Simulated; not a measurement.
{"formula": "Cu6GaGe", "space_group": "Pmm2", "property": "plasma frequency and Fermi velocity", "method": {"name": "r²SCAN", "program": "The DFT code and BoltzTraP2 26.3.1", "known_error": "In our tests on 28 metals, its plasma frequencies missed the measured ones by 13% in the median and were mostly too high, most of all in the magnets Fe and FeSn, at 1.7 and 2.6 times the measured."}, "notes": ["BoltzTraP2 interpolated the bands from 880 irreducible k-points. The sums over the Fermi surface are at 300 K, without spin–orbit coupling. The plasma frequency is Drude's, unscreened. All electrons are taken to have one mean free path λ, which isn't calculated. Correlations that make electrons heavier are left out."], "caution": "The crystal's structure or ground state is in some doubt; see the notes after the results.", "structure": {"cell": {"a": 4.177, "b": 5.202, "c": 4.509}, "sites": [["Cu", "1a", 0, 0, 0], ["Cu", "1d", 0.5, 0.5, 0.3314], ["Cu", "2g", 0, 0.249, 0.5004], ["Cu", "2h", 0.5, 0.2515, 0.8294], ["Ga", "1b", 0, 0.5, 0.9906], ["Ge", "1c", 0.5, 0, 0.334]], "relaxed_in": "r²SCAN", "starting_structure": "a guess, made by putting other elements into another crystal's structure, and relaxing or resizing it with learned potentials"}, "values": {"plasma_frequency_eV": 7.24, "rms_fermi_velocity_1e5_m_per_s": 9.27, "resistivity_times_mean_free_path_1e-16_ohm_m2": 9.1, "lowest_plasma_frequency_eV": 6.65, "highest_plasma_frequency_eV": 8.15, "resistivity_times_mean_free_path_along_best_axis_1e-16_ohm_m2": 7.63, "resistivity_times_mean_free_path_along_worst_axis_1e-16_ohm_m2": 10.4}, "ground_state": {"method": "r²SCAN", "program": "dft", "energy_above_hull_meV_per_atom": 12, "magnetic_order": "none"}, "notes_on_the_results": {"notes": ["The plasma frequency is 8.15 eV along a, 6.82 along b and 6.65 along c, with a root mean square of 7.24. On their own k-mesh, these sums have 0.29 states per eV and atom at the Fermi level.", "The resistivity times λ is 7.63 × 10⁻¹⁶ Ω m² along a, 9.80 along b and 10.4 along c, with a harmonic mean of 9.10.", "The remaining notes are on the crystal's structure and ground state.", "Learned potentials relaxed some other structures of this formula and put them higher, and DFT didn't calculate them, so one may still be lower."]}, "run_times": {"this_property": ["r²SCAN single point with band energies (8 atoms, 480 k-points, bands at 140 k-points): 27 s on 4 vCPUs (AMD EPYC).", "r²SCAN single point with band energies, 4 runs (8 atoms, 480 k-points): from 16 s (bands at 330 k-points) to 40 s (bands at 880 k-points) on 16 vCPUs (AMD EPYC), summing to 92 s.", "BoltzTraP2, band interpolation and Boltzmann transport, 3 runs (8 atoms): from 10 s (4 bands, 140 irreducible k-points) to 13 s (5 bands, 880 irreducible k-points) on 4 vCPUs (AMD EPYC), summing to 35 s.", "Together these used 29 vCPU-minutes."]}}